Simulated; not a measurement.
{"formula": "YRh2Pd3", "space_group": "Cmmm", "property": "Bader charges", "method": {"name": "r²SCAN, with Bader's analysis of the density", "program": "our DFT code", "known_error": "In our tests on over 100 crystals, our DFT code's and VASP's mean charges of an element differed by 0.01 e in the median, and by about 0.3 e at most, in perchlorates, where our DFT code's match a calculation with all the electrons."}, "notes": ["Sites are numbered by element in the order of the structure's list, and are given only where an element's atoms differ by 0.05 e or more.", "A Bader charge is not an oxidation state: in a salt it's usually smaller, and in an alloy it also counts how the atoms share the space.", "Our own script averages the atoms' charges, and gives any maximum of the density on a bond between two like atoms of a non-metal or metalloid to those atoms.", "Electrons between the atoms, as in an electride, count as an atom's unless the density has a maximum there."], "structure": {"cell": {"a": 5.167, "b": 9.105, "c": 4.387}, "sites": [["Y", "2a", 0, 0, 0], ["Pd", "2c", 0.5, 0, 0.5], ["Pd", "4i", 0, 0.3307, 0], ["Rh", "4f", 0.25, 0.25, 0.5]], "relaxed_in": "r²SCAN", "starting_structure": "a guess, made by putting other elements into a known structure and scaling its cell"}, "values": {"mean_charges_e": {"Y": 1.89, "Rh": -0.31, "Pd": -0.42}, "charges_of_unlike_sites_e": {"Pd1": -0.36, "Pd2": -0.45}, "mean_basin_volumes_Å3": {"Y": 15.2, "Pd": 17.3, "Rh": 17.9}}, "ground_state": {"method": "r²SCAN", "program": "our DFT code", "energy_above_hull_meV_per_atom": 169, "magnetic_order": "none"}, "run_times": {"this_property": ["Our DFT code, r²SCAN single point with Bader charges (6 atoms, 840 k-points): 25 s on 4 vCPUs (AMD EPYC)."]}}